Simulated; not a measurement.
{"formula": "Na4Ca2TiP4", "space_group": "Cc", "property": "Bader charges", "method": {"name": "r²SCAN, with Bader's analysis of the density", "program": "our DFT code", "known_error": "In our tests on over 100 crystals, our DFT code's and VASP's mean charges of an element differed by 0.01 e in the median, and by about 0.3 e at most, in perchlorates, where our DFT code's match a calculation with all the electrons."}, "notes": ["A Bader charge is not an oxidation state: in a salt it's usually smaller, and in an alloy it also counts how the atoms share the space.", "Our own script averages the atoms' charges, and gives any maximum of the density on a bond between two like atoms of a non-metal or metalloid to those atoms.", "The remaining notes are on the crystal's structure and ground state.", "The gap in r²SCAN is typically 20 to 30% too narrow, by our tests."], "structure": {"cell": {"a": 9.185, "b": 15.921, "c": 7.131, "beta": 91.99}, "sites": [["Na", "4a", 0, 0.0705, 0], ["Na", "4a", 0.0916, 0.2324, 0.6922], ["Na", "4a", 0.0933, 0.4271, 0.5472], ["Na", "4a", 0.3002, 0.3595, 0.0231], ["Ca", "4a", 0.291, 0.0277, 0.6908], ["Ca", "4a", 0.4996, 0.2354, 0.6995], ["Ti", "4a", 0.2988, 0.1667, 0.3041], ["P", "4a", 0.0026, 0.4071, 0.933], ["P", "4a", 0.0849, 0.094, 0.3955], ["P", "4a", 0.2913, 0.306, 0.4122], ["P", "4a", 0.3009, 0.161, 0.9698]], "relaxed_in": "r²SCAN", "starting_structure": "a guess, made by putting other elements into another crystal's structure, and relaxing or resizing it with learned potentials"}, "values": {"mean_charges_e": {"Na": 0.82, "Ca": 1.43, "Ti": 1.51, "P": -1.91}, "mean_basin_volumes_Å3": {"Na": 10.7, "Ca": 14.8, "Ti": 10.8, "P": 44.1}}, "ground_state": {"method": "r²SCAN", "program": "our DFT code", "energy_above_hull_meV_per_atom": 0, "magnetic_order": "none"}, "run_times": {"this_property": ["Our DFT code, r²SCAN single point with Bader charges (22 atoms, 80 k-points): 45 s on 16 vCPUs (Intel Xeon)."]}}